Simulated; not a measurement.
{"formula": "EuAu2AlSi", "space_group": "P4/nmm", "property": "Bader charges", "method": {"name": "r²SCAN, with Bader's analysis of the density", "program": "our DFT code", "known_error": "In our tests on over 100 crystals, our DFT code's and VASP's mean charges of an element differed by 0.01 e in the median, and by about 0.3 e at most, in perchlorates, where our DFT code's match a calculation with all the electrons."}, "notes": ["Sites are numbered by element in the order of the structure's list, and are given only where an element's atoms differ by 0.05 e or more.", "A Bader charge is not an oxidation state: in a salt it's usually smaller, and in an alloy it also counts how the atoms share the space.", "Our own script averages the atoms' charges, and gives any maximum of the density on a bond between two like atoms of a non-metal or metalloid to those atoms.", "Electrons between the atoms, as in an electride, count as an atom's unless the density has a maximum there.", "The values leave out spin–orbit coupling.", "The remaining notes are on the crystal's structure and ground state.", "r²SCAN puts Eu's filled 4f levels too high, which narrows the gap of a compound of divalent Eu or closes it, and its volume can be 5% too small.", "r²SCAN can choose the wrong magnetic order in a metal."], "caution": "The crystal's structure or ground state is in some doubt; see the notes after the results.", "values": {"mean_charges_e": {"Eu": 1.43, "Au": -1.73, "Al": 1.66, "Si": 0.36}, "charges_of_unlike_sites_e": {"Au1": -0.85, "Au2": -2.6}, "mean_basin_volumes_Å3": {"Eu": 19.1, "Au": 27.7, "Al": 9.0, "Si": 15.5}}, "structure": {"origin_choice": 2, "cell": {"a": 4.344, "c": 10.501}, "sites": [["Eu", "2c", 0.25, 0.25, 0.2406], ["Au", "2a", 0.75, 0.25, 0], ["Au", "2c", 0.25, 0.25, 0.6346], ["Al", "2b", 0.75, 0.25, 0.5], ["Si", "2c", 0.25, 0.25, 0.8671]], "relaxed_in": "r²SCAN", "starting_structure": "a guess, made by putting other elements into another crystal's structure, and relaxing or resizing it with learned potentials"}, "ground_state": {"method": "r²SCAN", "program": "our DFT code", "energy_above_hull_meV_per_atom": 0, "magnetic_order": "antiferromagnetic"}, "notes_on_the_results": {"notes": ["The remaining notes are on the crystal's structure and ground state.", "Spin–orbit coupling takes the ground state's density of states at the Fermi level from 0.50 to 0.67 per eV per atom. So large a change may come from a sharp peak, and is then unreliable."]}, "run_times": {"this_property": ["Our DFT code, r²SCAN single point with Bader charges (20 atoms, 216 k-points, spin-polarised): 85 s on 16 vCPUs (Intel Xeon)."]}}